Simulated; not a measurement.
{"film": "amorphous In–Ta oxide (In:Ta = 5:1)", "defect": "one H in an oxygen vacancy", "series": "Single H atoms in oxygen vacancies in amorphous In–Ta oxide (In:Ta = 5:1), from site to site", "method": "Plane-wave PAW DFT in our DFT code, at the one k-point (¼, ¼, ¼) and at the film's own fixed lattice. r²SCAN found the structures, with the middle of a smooth cutoff at 330 eV in the searches and then at 540 eV. HSE06, DD-PBE0 and HISS are single points at those structures, at 510 eV. DD-PBE0 has 1/ε∞ = 0.243 of exact exchange, by the film's calculated ε∞, and HISS is a double range-separated hybrid. An even number of electrons was relaxed without spin, and then tested for a lower magnetic state in r²SCAN, but in the hybrids' single points only at saddles with a narrow gap, and where Ta has about a fifth or more of r²SCAN's highest filled level. \"HSE06, relaxed\" is no single point, but has each structure converged again in HSE06. At each charge DFT relaxed starting structures about the site, and for a full shell that stayed there a learned potential proposed more. The lowest form at the site was taken, which needn't be the lowest in the cell. Where hops were searched, it then settled, step by step, into any lower minimum that it reaches with its electrons kept, either over less than 0.2 eV or, if that minimum is no hop away, by a way no higher than its lowest hop. Values are for the settled form unless they say otherwise. No search was made for single electrons on one or two Ta ions, which r²SCAN may not hold. Only forms with the H on metal were searched, and a hydroxyl beside trapped electrons may lie lower, as one did by 1.1 eV in r²SCAN in a cell of amorphous SnO₂. Further electrons count as the defect's if a metal within 4.2 Å of the H has a good share of them, so their trap may be a new bond beside it. Some starts at −1 moved metals, an O or the H by 1 to 3 Å to make room for one, and how fast such a form arises is unknown. The learned potential followed up only the first round of those starts, and only where that gave a new or lower form. A hop moves an O or H by over 1.5 Å to another site, or changes what an H is bonded to. It keeps any trapped electrons at every minimum and saddle on its way, and in r²SCAN has a barrier back of at least 0.15 eV. Its barrier is r²SCAN's highest saddle over the start, with no zero-point energy or correction for images. Where it has several, those within 0.1 eV of that one were tested too, and some lower ones, as where its prefactor is large. Its rate adds the waiting time over any of them that lengthens the wait by a quarter or more in some method. An untested one may still be the slowest. A rate is along that one way, and counts no time in any minimum but the start. A hop's end may fall further. A single hop may be undone, so these aren't the activation energies of diffusion. Climbing-image nudged elastic bands (NEBs) ran towards the likeliest neighbouring minima. A saddle was sought at each hump, and any that converged was relaxed down both sides, until saddles, or NEBs with no hump, joined the two ends, or a few rounds had run. The lowest hops found are given, with each sort of end in turn. Rates are from harmonic transition-state theory with quantum modes and no thermal expansion, times Skodje and Truhlar's tunnelling factor for a parabolic barrier. A prefactor is one saddle's rate divided by exp(−barrier/kT), so it includes the zero-point energy, which the barrier leaves out. Every method's rate has r²SCAN's prefactor, in which any other mode within 15 cm⁻¹ of zero counts as 15. The modes are the whole cell's, at the lower cutoff. Structures and charges are r²SCAN's. A metal counts as bonded to O and to H within 2.65 and 2.45 Å for In and 2.6 and 2.3 Å for Ta. A bond to O is broken or made if it passes that by 0.15 Å on both sides. Coordinates are in Å from the O, the vacant site, the H or the middle of two H.", "film's_making": "The film is modelled by 6 cubic and periodic cells of 160 atoms, with no surface and no hydrogen of their own. They're fully oxidised (In at +3, Ta at +5), so no cation dopes them, and they have no carriers. A learned potential cooled each from a melt, at 30 K/ps from 1,900 to 700 K, at no pressure. Its cations began mixed at random, and cells so small can't show whether they would separate. r²SCAN relaxed the cells to zero pressure, though a cube keeps a shear stress, mostly of 1 to 2 GPa, and aged them: it put a vacancy (neutral, and +2) or a proton at each O, or a hydride beside each metal atom, relaxed, undid that and relaxed again, and kept forms that were over 0.04 eV lower with no O–O or metal–metal bond. A wider search can still find lower ones. A sputtered or ALD film isn't made so, and its structure may differ.", "known_errors": "A random sample of defects was repeated, across some tens of amorphous oxides of In or Sn with various other cations. At the same structures, 55 r²SCAN barriers differed in VASP by 0.04 eV (root mean square; 5% of their mean). Against the RPA at the same structures, 227 barriers differed by 14% of their mean in r²SCAN, 8% in HSE06, 7% in DD-PBE0 and 18% in HISS (root mean squares). On average r²SCAN's were 7% lower, and HISS's 7% higher. The following tests are of the same methods in amorphous In–Ga–Zn oxides, and not in this film. At 34 sites r²SCAN's search was repeated with twice the effort and another seed. Of their 50 lowest barriers, 37 stayed within 0.05 eV. The rest moved by a median of 24%, and three several-fold, mostly as the defect began in another form. At the full cutoff and with opposite finite differences, 12 hops' r²SCAN prefactors moved by 0.08 of a decade (root mean square; 20%), but the harmonic approximation itself wasn't tested. Converged again in cells eight times as large, in r²SCAN at the lower cutoff, 61 barriers moved by 0.10 eV (root mean square; 12% of their mean), and most where the defect rearranges the film widely. Nine more had saddles whose filled level lay over r²SCAN's conduction edge or within 0.3 eV of it, and at least four of those ionised. Even with their electrons kept at the defect, the nine fell by 25% on average (17% in HSE06 at those structures), and two by over 75%.", "lab_check": "Nothing that this method gives for defects in this film has been checked against measurements. Against six measured amorphous oxides with Sn or Mg, HSE06's gaps were on average 31% too narrow, and HISS's and DD-PBE0's 12 and 15% off (root mean squares). What follows is of the same method in oxides of In, Ga and Zn alone. We found no measured barrier or rate that is known to be this defect's, so these values are unchecked. Models of films' anneals and transistors' drift that were built on like calculations have missed their tests against measurements.", "cell": {"atoms": "In50 Ta10 O100", "side_Å": 12.75, "film's_density_g/cm³": 7.25}, "site": "cell 3, site 99 (In4), an O that was chosen at random, apart from its cell's others", "charges": [{"charge": "+1", "start": {"vacant_O_site_in_the_perfect_film": {"its_metals_(and_how_many_O_each_has)": "In at 2.15 Å (6 O), In at 2.18 Å (6 O), In at 2.21 Å (6 O), In at 2.26 Å (6 O)", "Bader_charge_e": -1.29, "electron's_potential_energy_over_the_mean_at_O_eV": -0.08}, "hydrogen_is": "H on metal", "hydrogen": [{"nearest_O_Å": 2.538, "its_metals": "In at 2.02 Å (5 O), In at 2.14 Å (5 O), In at 2.29 Å (5 O)", "Bader_charge_e": -0.5}]}, "search": "36 relaxations at neighbouring places, 35 NEBs and 44 saddles", "ionising": "It can give electrons to the conduction band, as it becomes a hydroxyl. In r²SCAN the lowest such way found has its top 0.95 eV over the start. That is only an upper bound, and has no rate, since the band lies well over its true edge at this k-point.", "hops": [{"hop": "the O about the H rearrange", "saddles_on_the_way": 1, "at_the_highest": "a rearrangement on the way", "H_moves_Å": [1.37], "film's_change": {"furthest_move": "O by 1.51 Å", "move_over_0.5_Å": "3 O", "bonds_broken": "5 In–O", "bonds_made": "3 In–O"}, "saddle": {"its_unstable_mode_moves_most": "H", "hydrogen": [{"nearest_O_Å": 2.249, "its_metals": "In at 1.88 Å (5 O), In at 2.15 Å (5 O), In at 2.35 Å (5 O)", "Bader_charge_e": -0.45}], "atoms_within_3.5_Å_of_the_moving_H_xyz": "H 0.00 0.00 0.00; In -1.83 0.38 -0.22; In 0.98 1.62 1.01; O 1.82 0.03 -1.32; In 1.68 -1.64 -0.01; O -1.11 1.82 1.35; O -2.27 -1.49 0.74; O 0.59 -2.26 1.60; O -1.42 1.06 -2.24; In 0.34 -0.09 -2.87; O 1.60 0.21 2.44; O 0.40 -2.22 -2.19; O -1.04 -0.46 3.13", "imaginary_wavenumber_cm⁻¹": 55}, "end": {"hydrogen_is": "H on metal", "hydrogen": [{"nearest_O_Å": 2.338, "its_metals": "In at 1.75 Å (5 O), In at 2.20 Å (5 O)", "Bader_charge_e": -0.41}]}, "end_over_the_start_eV": {"r²SCAN": 0.0, "HSE06": 0.14, "DD-PBE0": 0.13, "HISS": 0.35, "HSE06, relaxed": 0.15}, "barrier_eV": {"r²SCAN": 0.27, "HSE06": 0.35, "DD-PBE0": 0.34, "HISS": 0.5, "HSE06, relaxed": 0.34}, "barrier's_range_across_methods": {"eV": 0.23, "percent_of_their_mean": 65}, "zero-point_change_eV": -0.04, "rates": {"100 °C": {"prefactor_THz": 380.0, "log10_of_the_rate_per_second": {"r²SCAN": 11.0, "HSE06": 9.9, "DD-PBE0": 10.0, "HISS": 7.9, "HSE06, relaxed": 10.0}, "range_in_decades": 3.1, "H's_rate_over_D's": 0.9}, "250 °C": {"prefactor_THz": 360.0, "log10_of_the_rate_per_second": {"r²SCAN": 12.0, "HSE06": 11.2, "DD-PBE0": 11.3, "HISS": 9.8, "HSE06, relaxed": 11.3}, "range_in_decades": 2.2, "H's_rate_over_D's": 0.9}, "400 °C": {"prefactor_THz": 360.0, "log10_of_the_rate_per_second": {"r²SCAN": 12.6, "HSE06": 12.0, "DD-PBE0": 12.0, "HISS": 10.8, "HSE06, relaxed": 12.0}, "range_in_decades": 1.7, "H's_rate_over_D's": 0.9}}}, {"hop": "from H on metal to a hydroxyl", "saddles_on_the_way": 2, "H_moves_Å": [2.95], "film's_change": {"furthest_move": "O by 1.50 Å", "move_over_0.5_Å": "7 O and 2 In", "bonds_broken": "5 In–O and 1 Ta–O", "bonds_made": "5 In–O"}, "saddle": {"its_unstable_mode_moves_most": "H", "hydrogen": [{"nearest_O_Å": 1.495, "its_metals": "In at 1.79 Å (3 O)", "Bader_charge_e": -0.02}], "atoms_within_3.5_Å_of_the_moving_H_xyz": "H 0.00 0.00 0.00; O -1.08 -0.72 0.74; In -0.02 1.74 -0.40; In 2.44 -0.57 -0.12; O 1.70 -1.03 1.73; Ta -0.29 -1.35 2.39; O 1.37 -1.89 -1.67; O -2.53 0.54 -1.30; O -1.47 -2.16 -1.50; Ta -2.75 -1.35 -0.33; O -0.08 0.57 3.08; O -1.70 2.58 0.67; O 0.02 -3.03 1.44; O -0.21 2.32 -2.43; In 0.24 -3.37 -0.63", "imaginary_wavenumber_cm⁻¹": 1028}, "end": {"hydrogen_is": "a hydroxyl", "hydrogen": [{"nearest_O_Å": 0.969, "next_O_Å": 2.21, "between_those_O_Å": 2.63, "nearest_O's_metals": "Ta at 2.09 Å (6 O), Ta at 2.24 Å (6 O)", "Bader_charge_e": 0.56}], "trapped_electrons": {"of_the_highest_filled_level": "In with 3 O has 27% (and gains 0.88 e), In with 5 O has 8% (and gains 0.22 e)", "closest_of_those_metals": "In–In at 3.10 Å, against 3.86 in the perfect film"}}, "end_over_the_start_eV": {"r²SCAN": 0.19, "HSE06": 0.06, "DD-PBE0": 0.07, "HISS": 0.21, "HSE06, relaxed": 0.09}, "barrier_eV": {"r²SCAN": 1.16, "HSE06": 1.1, "DD-PBE0": 1.11, "HISS": 1.21, "HSE06, relaxed": 1.13}, "barrier's_range_across_methods": {"eV": 0.11, "percent_of_their_mean": 10}, "zero-point_change_eV": 0.02, "rates": {"100 °C": {"prefactor_THz": 1.4, "log10_of_the_rate_per_second": {"r²SCAN": -3.5, "HSE06": -2.8, "DD-PBE0": -2.9, "HISS": -4.3, "HSE06, relaxed": -3.1}, "range_in_decades": 1.5, "H's_rate_over_D's": 1.9}, "250 °C": {"prefactor_THz": 1.1, "log10_of_the_rate_per_second": {"r²SCAN": 0.9, "HSE06": 1.4, "DD-PBE0": 1.3, "HISS": 0.3, "HSE06, relaxed": 1.1}, "range_in_decades": 1.1, "H's_rate_over_D's": 1.5}, "400 °C": {"prefactor_THz": 1.0, "log10_of_the_rate_per_second": {"r²SCAN": 3.3, "HSE06": 3.7, "DD-PBE0": 3.7, "HISS": 2.9, "HSE06, relaxed": 3.5}, "range_in_decades": 0.8, "H's_rate_over_D's": 1.4}}}, {"hop": "from H on metal to a hydroxyl", "saddles_on_the_way": 2, "H_moves_Å": [2.42], "film's_change": {"furthest_move": "O by 1.30 Å", "move_over_0.5_Å": "3 O and 1 In", "bonds_broken": "5 In–O and 1 Ta–O", "bonds_made": "4 In–O"}, "saddle": {"its_unstable_mode_moves_most": "H", "hydrogen": [{"nearest_O_Å": 1.441, "next_O_Å": 2.47, "between_those_O_Å": 2.94, "nearest_O's_metals": "In at 2.07 Å (5 O), Ta at 2.21 Å (6 O), In at 2.28 Å (6 O)", "its_metals": "In at 1.97 Å (4 O), In at 2.11 Å (5 O)", "Bader_charge_e": 0.01}], "atoms_within_3.5_Å_of_the_moving_H_xyz": "H 0.00 0.00 0.00; O 0.52 -1.14 0.72; In -1.10 1.20 -1.11; In 1.55 -0.94 -1.08; O -2.30 -0.92 -0.07; O -1.19 0.23 2.26; O 1.56 1.20 1.67; Ta -1.49 -1.65 1.49; O 2.81 0.72 -0.78; In 1.73 2.46 0.01; O -0.13 3.09 -0.71; Ta 0.44 1.03 3.18; O 0.34 -2.19 -2.58; O -1.01 -3.27 0.54", "imaginary_wavenumber_cm⁻¹": 1201}, "end": {"hydrogen_is": "a hydroxyl", "hydrogen": [{"nearest_O_Å": 1.0, "next_O_Å": 1.57, "between_those_O_Å": 2.56, "nearest_O's_metals": "In at 2.20 Å (5 O), In at 2.25 Å (6 O), Ta at 2.31 Å (6 O)", "Bader_charge_e": 0.61}], "trapped_electrons": {"of_the_highest_filled_level": "In with 5 O has 21% (and gains 0.66 e), In with 5 O has 13% (and gains 0.37 e)", "closest_of_those_metals": "In–In at 3.00 Å, against 3.86 in the perfect film"}}, "end_over_the_start_eV": {"r²SCAN": -0.38, "HSE06": -0.46, "DD-PBE0": -0.45, "HISS": -0.25, "HSE06, relaxed": -0.43}, "barrier_eV": {"r²SCAN": 1.36, "HSE06": 1.42, "DD-PBE0": 1.42, "HISS": 1.71, "HSE06, relaxed": 1.44}, "barrier's_range_across_methods": {"eV": 0.35, "percent_of_their_mean": 24}, "zero-point_change_eV": -0.02, "rates": {"100 °C": {"prefactor_THz": 14.0, "log10_of_the_rate_per_second": {"r²SCAN": -5.2, "HSE06": -6.0, "DD-PBE0": -6.1, "HISS": -9.9, "HSE06, relaxed": -6.4}, "range_in_decades": 4.7, "H's_rate_over_D's": 2.5}, "250 °C": {"prefactor_THz": 7.0, "log10_of_the_rate_per_second": {"r²SCAN": -0.3, "HSE06": -0.8, "DD-PBE0": -0.9, "HISS": -3.6, "HSE06, relaxed": -1.1}, "range_in_decades": 3.3, "H's_rate_over_D's": 1.7}, "400 °C": {"prefactor_THz": 5.5, "log10_of_the_rate_per_second": {"r²SCAN": 2.5, "HSE06": 2.1, "DD-PBE0": 2.1, "HISS": 0.0, "HSE06, relaxed": 1.9}, "range_in_decades": 2.6, "H's_rate_over_D's": 1.6}}}]}], "note_on_the_runs": "A run of rough relaxations has up to four, with the time of all and the steps of the longest.", "run_times": ["rough r²SCAN relaxations of a search, in our DFT code, 9 runs (160 atoms): 712 to 3,181 s each on 4 vCPUs (AMD EPYC, Intel Xeon).", "rough r²SCAN bands, with their saddles and descents, in our DFT code, 35 runs (160 atoms): 365 to 7,742 s each on 4 vCPUs (AMD EPYC, Intel Xeon).", "r²SCAN saddle search and single point, in our DFT code, 4 runs (160 atoms): 295 to 421 s each on 8 vCPUs (AMD EPYC, AMD EPYC 9755).", "single points in HSE06, DD-PBE0, HISS, with the search for lower states, in our DFT code, 6 runs (160 atoms): 43 to 49 s each on one H100.", "HSE06 saddle search and single point, in our DFT code, 3 runs (160 atoms): 31 to 51 s each on one H100.", "r²SCAN relaxation and single point, in our DFT code, 3 runs (160 atoms): 266 to 403 s each on 8 vCPUs (AMD EPYC, AMD EPYC 9755).", "HSE06 relaxation and single point, in our DFT code, 3 runs (160 atoms): 24 to 29 s each on one H100.", "the whole cell's rough r²SCAN force constants, by finite differences, in our DFT code, 4 runs (160 atoms): 199 to 222 s each on one H100."]}